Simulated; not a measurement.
{"material": "Fm-3m RbI(100) on Pbam PbZrO₃(001)", "family": "junctions of semiconductors and insulators", "design": {"substrate": "PbZrO3", "film": "RbI", "fit": 1}, "method": "One abrupt interface between two stoichiometric slabs in vacuum, at 0 K, with the film strained to the substrate. Indices are on the axes of each space group's standard setting. Each crystal was relaxed beforehand in r²SCAN+rVV10 in VASP. The learned potential PET-MAD ranked its faces and endings, and with D3 chose the arrangement, and but for magnetic metals and some other magnets set the film's thinning and inner displacements and each slab's far face, which DFT holds as they are. r²SCAN+rVV10 in our DFT code (PAW, 480 eV, dipole correction) relaxed up to 6 Å on each side of the interface, and the same atoms of each slab alone, for up to three pairs of endings. The values are those of the pair with the highest work of separation less the cost of its two cuts, which is the potential's less what the bare slabs gain in DFT. Band edges are those of the unstrained bulk crystals in HSE06, plus any spin–orbit shift from r²SCAN in VASP, lined up by the atoms' potentials in each slab's middle, and followed to the interface along any field there.", "check_against_measurements": {"summary": "The valence offsets were compared with published measurements on 103 pairs, whatever face was measured, and the conduction offsets on 40, many of them derived from measured gaps. They were 0.91 and 0.93 eV off (root mean square). Half of the valence offsets were within 0.38 eV, but 19 missed by over 1 eV, and the worst by 3.9 eV. Sorted afterwards, those with a face that is said to be made neutral by a partly filled plane, or with a warning of a field, did no better than predicting no change, and those with a gap of over 6 eV were about 1.2 eV off. The work and the dipole are unchecked. About a fifth of the library was added after this comparison: most of its magnets, ordered alloys and semimetals, every crystal of over 24 atoms, and those with Pr, Nd or a noble gas.", "properties": {"valence offset": {"bar": "missed, with a mean error in a change of 0.92 eV, against a bar of 0.35 and 1.76 for predicting no change", "least_change_taken_as_resolved": "0.95 eV"}, "conduction offset": {"bar": "missed, with a mean error in a change of 0.70 eV, against a bar of 0.35 and 1.42 for predicting no change", "least_change_taken_as_resolved": "0.95 eV"}}}, "known_limit": "Our DFT code often warns that a k-mesh, which is shifted off Γ, lacks the crystal's symmetry. For 107 bulk crystals with that warning, the HSE06 gaps were within 0.1 eV of VASP's. Its effect on the slabs is untested.", "warnings": ["Only those faces of PbZrO₃ that have small cells were tried, so it may have one of lower energy.", "Nothing tests how far the two crystals would react in time, or whether this interface could be grown. Other faces, endings or oxygen contents can give very different values."], "caution": "Some of these results are doubtful; see the notes after them.", "substrate": {"formula": "PbZrO3", "space_group": "Pbam", "lattice_lengths_A": [5.88, 11.804, 8.193], "face": "(001)", "cells_in_the_ending": 1, "outer_planes_before_relaxing": "O₄, Zr₄O₄ at 0.5 Å, Pb₄O₄ at 2.4 Å", "on_the_relaxed_bare_face": "each element's outermost atom lies at a depth of 0.0 Å for O, 0.6 Å for Zr and 1.9 Å for Pb", "hse06_gap_eV": 3.53, "r2scan_rvv10_gap_without_spin_orbit_coupling_eV": 3.12, "spin_orbit_coupling_included": true, "bare_ionisation_energy_eV": 5.92, "bare_electron_affinity_eV": 2.38}, "film": {"formula": "RbI", "space_group": "Fm-3m", "lattice_lengths_A": [7.315, 7.315, 7.315], "face": "(100)", "cells_in_the_ending": 1, "outer_planes_before_relaxing": "RbI, RbI at 3.7 Å", "on_the_relaxed_bare_face": "each element's outermost atom lies at a depth of 0.0 Å for I and 0.1 Å for Rb", "note": "The lattice lengths are the unstrained crystal's, and the bare levels the strained film's.", "hse06_gap_eV": 4.61, "r2scan_rvv10_gap_without_spin_orbit_coupling_eV": 4.42, "spin_orbit_coupling_included": true, "bare_ionisation_energy_eV": 5.95, "bare_electron_affinity_eV": 1.34}, "fit": "5 cells of RbI(100) on 2 of PbZrO₃(001), with [031] along [100], in 138.8 Å² and 290 atoms; the film is strained by +2.1% and +1.7% in the plane and −0.1% along its normal", "values": {"valence_offset_eV": -0.03, "conduction_offset_eV": 1.04, "work_of_separation_J_per_m2": 0.41, "shortest_distance_across_A": 2.82, "interface_dipole_eV": 0.0, "alignment": "between types I and II, as the two valence edges are nearly level"}, "standard_errors": {"work_of_separation_J_per_m2": 0.01, "valence_offset_eV": 0.02, "conduction_offset_eV": 0.02, "interface_dipole_eV": 0.04, "shortest_distance_across_A": 0.01}, "definitions": {"valence_offset_eV": "The film's valence edge less the substrate's.", "conduction_offset_eV": "The film's conduction edge less the substrate's.", "work_of_separation_J_per_m2": "The energy to part the interface into two relaxed slabs, with the film still strained.", "shortest_distance_across_A": "The shortest distance between an atom of the substrate and one of the film.", "interface_dipole_eV": "How far joining raises the film's levels against the substrate's, from where a common vacuum level puts them.", "standard_errors": "Rough allowances for tied endings, a field in a slab, charge in r²SCAN's bands or a semimetal's gap on the k-mesh. They aren't statistical, and leave out the method's own error."}, "search": ["the learned potential PET-MAD, with D3's dispersion, relaxed 30 placings of 3 pairs of endings, and has a work of separation of 0.42 J/m² for this one", "PbZrO₃ ends, before relaxing and in one cell of its face, in O₄, Zr₄O₄ at 0.5 Å, Pb₄O₄ at 2.4 Å", "RbI ends, before relaxing and in one cell of its face, in RbI, RbI at 3.7 Å"], "other_endings": ["in the same DFT with PbZrO₃ ending in Zr₄O₄, O₄ at 0.5 Å, Pb₄O₄ at 2.3 Å, which ranks 0.01 J/m² behind: valence offset −0.06 eV, conduction offset +1.01 eV, dipole −0.08 eV and work of separation 0.40 J/m², with a bare ionisation energy of 5.96 eV for PbZrO₃ and Rb–O nearest across (its joined cell's furthest atom, of Rb, moved 1.40 Å; less sure, for a rearranged joined cell)", "in the same DFT with PbZrO₃ ending in Pb₄O₄, Zr₄O₄ at 1.9 Å, O₄ at 2.3 Å, which ranks 0.17 J/m² behind: valence offset −0.71 eV, conduction offset +0.37 eV, dipole −0.13 eV and work of separation 0.26 J/m², with a bare ionisation energy of 5.37 eV for PbZrO₃ and Rb–O nearest across (its joined cell's furthest atom, of Rb, moved 0.38 Å)", "another pair of endings ties with the first, in this ranking or in the potential's alone, so its values could have come first"], "bonding": "shortest distance across 2.82 Å (Rb–O, the film's atom first); contacts within 1.17 times their covalent radii and 0.7 Å of both atoms' shortest: Rb–O 7.2 per nm² at 2.82–3.25 Å, I–Zr 2.9 per nm² at 3.13–3.27 Å, Rb–Zr 0.7 per nm² at 3.47 Å", "structure": {"cell_A": [[11.761, 0.0, 0.0], [0.0, 11.804, 0.0], [0.0, 0.0, 53.76]], "symbols": "Pb Pb Pb Pb O O O O O O O O Zr Zr Zr Zr O O O O Pb Pb Pb Pb O O O O O O O O Zr Zr Zr Zr O O O O Pb Pb Pb Pb O O O O O O O O Zr Zr Zr Zr O O O O Pb Pb Pb Pb O O O O O O O O Zr Zr Zr Zr O O O O Pb Pb Pb Pb O O O O O O O O Zr Zr Zr Zr O O O O Pb Pb Pb Pb O O O O O O O O Zr Zr Zr Zr O O O O Pb Pb Pb Pb O O O O O O O O Zr Zr Zr Zr O O O O Pb Pb Pb Pb O O O O O O O O Zr Zr Zr Zr O O O O Pb Pb Pb Pb O O O O O O O O Zr Zr Zr Zr O O O O Pb Pb Pb Pb O O O O O O O O Zr Zr Zr Zr O O O O Pb Pb Pb Pb O O O O O O O O Zr Zr Zr Zr O O O O Pb Pb Pb Pb O O O O O O O O Zr Zr Zr Zr O O O O Rb I Rb I Rb I Rb I Rb I Rb I Rb I Rb I Rb I Rb I Rb I Rb I Rb I Rb I Rb I Rb I Rb I Rb I Rb I Rb I Rb I Rb I Rb I Rb I Rb I", "substrate_atoms": 240, "positions_from_the_learned_potential_A": [[0.82, 1.59, 6.71], [4.79, 10.03, 7.05], [3.76, 4.32, 6.71], [1.85, 7.67, 7.06], [1.24, 9.85, 7.02], [4.61, 2.26, 7.18], [4.18, 7.85, 7.02], [1.67, 3.64, 7.18], [0.28, 0.32, 8.61], [3.23, 5.58, 8.61], [0.26, 6.09, 8.85], [3.19, 11.62, 8.84], [4.49, 7.27, 8.98], [1.43, 4.41, 9.12], [4.36, 1.49, 9.12], [1.54, 10.44, 8.98], [5.47, 9.19, 9.12], [0.03, 3.01, 9.62], [2.97, 2.89, 9.62], [2.53, 8.52, 9.12], [1.24, 1.54, 11.1], [4.63, 10.25, 11.12], [4.18, 4.36, 11.1], [1.69, 7.46, 11.11], [1.18, 10.56, 11.05], [4.71, 1.02, 11.13], [4.12, 7.15, 11.05], [1.77, 4.88, 11.13], [0.18, 2.82, 12.89], [5.7, 8.99, 12.89], [2.76, 8.72, 12.89], [3.12, 3.09, 12.89], [1.42, 4.43, 13.15], [4.46, 7.37, 13.15], [1.52, 10.34, 13.15], [4.36, 1.47, 13.15], [0.0, 5.9, 13.33], [2.94, 0.0, 13.33], [0.0, 0.0, 13.54], [2.94, 5.9, 13.54], [1.19, 1.45, 15.2], [4.69, 10.35, 15.2], [4.13, 4.45, 15.2], [1.75, 7.35, 15.2], [1.32, 9.95, 15.2], [4.56, 1.86, 15.2], [4.26, 7.76, 15.2], [1.62, 4.04, 15.2], [0.0, 0.0, 16.86], [2.94, 5.9, 16.86], [0.0, 5.9, 17.06], [2.94, 0.0, 17.06], [4.46, 7.37, 17.24], [1.42, 4.43, 17.24], [4.36, 1.47, 17.24], [1.52, 10.34, 17.24], [5.7, 8.99, 17.51], [0.18, 2.82, 17.51], [3.12, 3.09, 17.51], [2.76, 8.72, 17.51], [1.23, 1.52, 19.3], [4.65, 10.28, 19.3], [4.17, 4.38, 19.3], [1.71, 7.42, 19.3], [1.18, 10.69, 19.3], [4.7, 1.11, 19.3], [4.12, 7.01, 19.3], [1.76, 4.79, 19.3], [0.18, 2.82, 21.08], [5.7, 8.99, 21.08], [2.76, 8.72, 21.08], [3.12, 3.09, 21.08], [1.42, 4.43, 21.35], [4.46, 7.37, 21.35], [1.52, 10.34, 21.35], [4.36, 1.47, 21.35], [0.0, 5.9, 21.53], [2.94, 0.0, 21.53], [0.0, 0.0, 21.73], [2.94, 5.9, 21.73], [1.19, 1.45, 23.39], [4.69, 10.35, 23.39], [4.13, 4.45, 23.39], [1.75, 7.35, 23.39], [1.32, 9.95, 23.39], [4.56, 1.86, 23.39], [4.26, 7.76, 23.39], [1.62, 4.04, 23.39], [0.0, 0.0, 25.05], [2.94, 5.9, 25.05], [0.01, 5.89, 25.2], [2.94, 0.01, 25.22], [4.45, 7.39, 25.47], [1.44, 4.45, 25.44], [4.37, 1.45, 25.44], [1.54, 10.33, 25.41], [5.84, 8.87, 25.75], [0.14, 2.86, 25.78], [3.09, 3.05, 25.75], [2.82, 8.77, 25.76], [1.38, 1.72, 27.59], [4.39, 10.23, 27.89], [4.22, 4.23, 27.63], [1.61, 7.5, 27.74], [1.16, 10.71, 27.44], [4.64, 1.28, 27.52], [4.28, 6.99, 27.55], [1.72, 4.74, 27.54], [0.04, 2.96, 29.15], [5.88, 8.85, 29.13], [2.86, 8.86, 29.28], [3.03, 3.0, 29.36], [1.43, 4.53, 29.54], [4.5, 7.24, 29.52], [1.34, 10.5, 29.36], [4.42, 1.38, 29.53], [0.08, 6.04, 29.63], [2.97, 11.74, 29.39], [0.05, 0.11, 29.99], [2.96, 5.93, 29.94], [6.7, 1.59, 6.71], [10.67, 10.03, 7.05], [9.64, 4.32, 6.71], [7.73, 7.67, 7.06], [7.12, 9.85, 7.02], [10.49, 2.26, 7.18], [10.07, 7.85, 7.02], [7.55, 3.64, 7.18], [6.16, 0.32, 8.61], [9.11, 5.58, 8.61], [6.14, 6.09, 8.85], [9.07, 11.62, 8.84], [10.37, 7.27, 8.98], [7.31, 4.41, 9.12], [10.24, 1.49, 9.12], [7.42, 10.44, 8.98], [11.35, 9.19, 9.12], [5.91, 3.01, 9.62], [8.85, 2.89, 9.62], [8.41, 8.52, 9.12], [7.12, 1.54, 11.1], [10.51, 10.25, 11.12], [10.06, 4.36, 11.1], [7.57, 7.46, 11.11], [7.06, 10.56, 11.05], [10.59, 1.02, 11.13], [10.0, 7.15, 11.05], [7.65, 4.88, 11.13], [6.06, 2.82, 12.89], [11.58, 8.99, 12.89], [8.64, 8.72, 12.89], [9.0, 3.09, 12.89], [7.3, 4.43, 13.15], [10.34, 7.37, 13.15], [7.4, 10.34, 13.15], [10.24, 1.47, 13.15], [5.88, 5.9, 13.33], [8.82, 0.0, 13.33], [5.88, 0.0, 13.54], [8.82, 5.9, 13.54], [7.07, 1.45, 15.2], [10.57, 10.35, 15.2], [10.01, 4.45, 15.2], [7.63, 7.35, 15.2], [7.2, 9.95, 15.2], [10.44, 1.86, 15.2], [10.14, 7.76, 15.2], [7.5, 4.04, 15.2], [5.88, 0.0, 16.86], [8.82, 5.9, 16.86], [5.88, 5.9, 17.06], [8.82, 0.0, 17.06], [10.34, 7.37, 17.24], [7.3, 4.43, 17.24], [10.24, 1.47, 17.24], [7.4, 10.34, 17.24], [11.58, 8.99, 17.51], [6.06, 2.82, 17.51], [9.0, 3.09, 17.51], [8.64, 8.72, 17.51], [7.11, 1.52, 19.3], [10.53, 10.28, 19.3], [10.05, 4.38, 19.3], [7.59, 7.42, 19.3], [7.06, 10.69, 19.3], [10.59, 1.11, 19.3], [10.0, 7.01, 19.3], [7.64, 4.79, 19.3], [6.06, 2.82, 21.08], [11.58, 8.99, 21.08], [8.64, 8.72, 21.08], [9.0, 3.09, 21.08], [7.3, 4.43, 21.35], [10.34, 7.37, 21.35], [7.4, 10.34, 21.35], [10.24, 1.47, 21.35], [5.88, 5.9, 21.53], [8.82, 0.0, 21.53], [5.88, 0.0, 21.73], [8.82, 5.9, 21.73], [7.07, 1.45, 23.39], [10.57, 10.35, 23.39], [10.01, 4.45, 23.39], [7.63, 7.35, 23.39], [7.2, 9.95, 23.39], [10.44, 1.86, 23.39], [10.14, 7.76, 23.39], [7.5, 4.04, 23.39], [5.88, 0.0, 25.05], [8.82, 5.9, 25.05], [5.87, 5.89, 25.22], [8.85, 11.79, 25.16], [10.35, 7.34, 25.41], [7.29, 4.45, 25.44], [10.24, 1.46, 25.41], [7.37, 10.34, 25.41], [11.61, 8.96, 25.68], [6.05, 2.83, 25.68], [8.98, 3.05, 25.76], [8.72, 8.78, 25.76], [7.14, 1.69, 27.56], [10.37, 10.12, 27.36], [10.19, 4.26, 27.56], [7.39, 7.55, 27.49], [7.33, 10.79, 27.44], [10.47, 1.01, 27.48], [10.16, 7.06, 27.47], [7.46, 4.73, 27.53], [5.96, 2.9, 29.39], [11.73, 8.89, 29.27], [8.72, 8.81, 29.14], [8.95, 2.97, 29.11], [7.41, 4.47, 29.5], [10.24, 7.33, 29.4], [7.41, 10.43, 29.33], [10.25, 1.36, 29.37], [5.92, 5.85, 29.89], [8.8, 0.02, 29.85], [5.85, 11.7, 29.78], [8.85, 5.91, 29.89], [1.85, 8.84, 47.01], [0.67, 5.3, 47.05], [0.68, 5.31, 43.38], [8.9, 6.48, 43.38], [1.84, 8.84, 39.72], [0.67, 5.3, 39.72], [0.64, 5.25, 36.05], [1.79, 8.87, 35.88], [1.41, 7.61, 31.9], [0.85, 4.2, 32.56], [4.2, 4.12, 47.01], [3.02, 0.58, 47.05], [3.03, 0.59, 43.38], [11.25, 1.76, 43.38], [4.2, 4.12, 39.72], [3.02, 0.58, 39.72], [3.12, 0.62, 36.11], [4.23, 4.22, 35.99], [4.44, 4.46, 32.11], [3.8, 1.05, 32.58], [8.9, 6.48, 47.01], [7.72, 2.94, 47.05], [7.74, 2.95, 43.38], [4.19, 4.12, 43.38], [8.9, 6.48, 39.72], [7.73, 2.94, 39.72], [7.74, 2.96, 36.09], [8.83, 6.46, 36.08], [7.97, 6.68, 32.52], [7.99, 3.23, 32.44], [11.25, 1.76, 47.01], [10.08, 10.02, 47.05], [10.09, 10.03, 43.38], [6.54, 11.2, 43.38], [11.25, 1.76, 39.72], [10.08, 10.02, 39.72], [10.08, 9.9, 36.13], [11.24, 1.66, 36.13], [0.24, 0.7, 32.76], [10.09, 9.35, 32.48], [6.55, 11.2, 47.01], [5.37, 7.66, 47.05], [5.38, 7.67, 43.38], [1.84, 8.84, 43.38], [6.55, 11.2, 39.72], [5.37, 7.66, 39.72], [5.29, 7.73, 36.12], [6.63, 11.21, 36.1], [7.05, 11.64, 32.58], [4.83, 8.25, 32.5]], "relaxed_positions_A": [[0.82, 1.59, 6.71], [4.79, 10.03, 7.05], [3.76, 4.32, 6.71], [1.85, 7.67, 7.06], [1.24, 9.85, 7.02], [4.61, 2.26, 7.18], [4.18, 7.85, 7.02], [1.67, 3.64, 7.18], [0.28, 0.32, 8.61], [3.23, 5.58, 8.61], [0.26, 6.09, 8.85], [3.19, 11.62, 8.84], [4.49, 7.27, 8.98], [1.43, 4.41, 9.12], [4.36, 1.49, 9.12], [1.54, 10.44, 8.98], [5.47, 9.19, 9.12], [0.03, 3.01, 9.62], [2.97, 2.89, 9.62], [2.53, 8.52, 9.12], [1.24, 1.54, 11.1], [4.63, 10.25, 11.12], [4.18, 4.36, 11.1], [1.69, 7.46, 11.11], [1.18, 10.56, 11.05], [4.71, 1.02, 11.13], [4.12, 7.15, 11.05], [1.77, 4.88, 11.13], [0.18, 2.82, 12.89], [5.7, 8.99, 12.89], [2.76, 8.72, 12.89], [3.12, 3.09, 12.89], [1.42, 4.43, 13.15], [4.46, 7.37, 13.15], [1.52, 10.34, 13.15], [4.36, 1.47, 13.15], [0.0, 5.9, 13.33], [2.94, 0.0, 13.33], [0.0, 0.0, 13.54], [2.94, 5.9, 13.54], [1.19, 1.45, 15.2], [4.69, 10.35, 15.2], [4.13, 4.45, 15.2], [1.75, 7.35, 15.2], [1.32, 9.95, 15.2], [4.56, 1.86, 15.2], [4.26, 7.76, 15.2], [1.62, 4.04, 15.2], [0.0, 0.0, 16.86], [2.94, 5.9, 16.86], [0.0, 5.9, 17.06], [2.94, 0.0, 17.06], [4.46, 7.37, 17.24], [1.42, 4.43, 17.24], [4.36, 1.47, 17.24], [1.52, 10.34, 17.24], [5.7, 8.99, 17.51], [0.18, 2.82, 17.51], [3.12, 3.09, 17.51], [2.76, 8.72, 17.51], [1.23, 1.52, 19.3], [4.65, 10.28, 19.3], [4.17, 4.38, 19.3], [1.71, 7.42, 19.3], [1.18, 10.69, 19.3], [4.7, 1.11, 19.3], [4.12, 7.01, 19.3], [1.76, 4.79, 19.3], [0.18, 2.82, 21.08], [5.7, 8.99, 21.08], [2.76, 8.72, 21.08], [3.12, 3.09, 21.08], [1.42, 4.43, 21.35], [4.46, 7.37, 21.35], [1.52, 10.34, 21.35], [4.36, 1.47, 21.35], [0.0, 5.9, 21.53], [2.94, 0.0, 21.53], [0.0, 0.0, 21.73], [2.94, 5.9, 21.73], [1.19, 1.45, 23.39], [4.69, 10.35, 23.39], [4.13, 4.45, 23.39], [1.75, 7.35, 23.39], [1.32, 9.95, 23.39], [4.56, 1.86, 23.39], [4.26, 7.76, 23.39], [1.62, 4.04, 23.39], [0.0, 0.0, 25.05], [2.94, 5.9, 25.05], [0.01, 5.89, 25.21], [2.93, 0.01, 25.23], [4.45, 7.39, 25.46], [1.45, 4.45, 25.44], [4.37, 1.46, 25.44], [1.54, 10.33, 25.41], [5.83, 8.88, 25.75], [0.13, 2.87, 25.79], [3.08, 3.05, 25.75], [2.82, 8.76, 25.76], [1.39, 1.69, 27.59], [4.4, 10.23, 27.86], [4.24, 4.24, 27.64], [1.62, 7.48, 27.74], [1.15, 10.72, 27.45], [4.64, 1.25, 27.52], [4.27, 6.99, 27.55], [1.72, 4.75, 27.54], [0.05, 2.95, 29.16], [5.86, 8.86, 29.14], [2.85, 8.85, 29.29], [3.03, 3.0, 29.36], [1.44, 4.51, 29.52], [4.5, 7.26, 29.52], [1.35, 10.48, 29.36], [4.43, 1.38, 29.53], [0.09, 6.04, 29.63], [2.97, 11.74, 29.38], [0.06, 0.11, 29.99], [2.96, 5.93, 29.94], [6.7, 1.59, 6.71], [10.67, 10.03, 7.05], [9.64, 4.32, 6.71], [7.73, 7.67, 7.06], [7.12, 9.85, 7.02], [10.49, 2.26, 7.18], [10.07, 7.85, 7.02], [7.55, 3.64, 7.18], [6.16, 0.32, 8.61], [9.11, 5.58, 8.61], [6.14, 6.09, 8.85], [9.07, 11.62, 8.84], [10.37, 7.27, 8.98], [7.31, 4.41, 9.12], [10.24, 1.49, 9.12], [7.42, 10.44, 8.98], [11.35, 9.19, 9.12], [5.91, 3.01, 9.62], [8.85, 2.89, 9.62], [8.41, 8.52, 9.12], [7.12, 1.54, 11.1], [10.51, 10.25, 11.12], [10.06, 4.36, 11.1], [7.57, 7.46, 11.11], [7.06, 10.56, 11.05], [10.59, 1.02, 11.13], [10.0, 7.15, 11.05], [7.65, 4.88, 11.13], [6.06, 2.82, 12.89], [11.58, 8.99, 12.89], [8.64, 8.72, 12.89], [9.0, 3.09, 12.89], [7.3, 4.43, 13.15], [10.34, 7.37, 13.15], [7.4, 10.34, 13.15], [10.24, 1.47, 13.15], [5.88, 5.9, 13.33], [8.82, 0.0, 13.33], [5.88, 0.0, 13.54], [8.82, 5.9, 13.54], [7.07, 1.45, 15.2], [10.57, 10.35, 15.2], [10.01, 4.45, 15.2], [7.63, 7.35, 15.2], [7.2, 9.95, 15.2], [10.44, 1.86, 15.2], [10.14, 7.76, 15.2], [7.5, 4.04, 15.2], [5.88, 0.0, 16.86], [8.82, 5.9, 16.86], [5.88, 5.9, 17.06], [8.82, 0.0, 17.06], [10.34, 7.37, 17.24], [7.3, 4.43, 17.24], [10.24, 1.47, 17.24], [7.4, 10.34, 17.24], [11.58, 8.99, 17.51], [6.06, 2.82, 17.51], [9.0, 3.09, 17.51], [8.64, 8.72, 17.51], [7.11, 1.52, 19.3], [10.53, 10.28, 19.3], [10.05, 4.38, 19.3], [7.59, 7.42, 19.3], [7.06, 10.69, 19.3], [10.59, 1.11, 19.3], [10.0, 7.01, 19.3], [7.64, 4.79, 19.3], [6.06, 2.82, 21.08], [11.58, 8.99, 21.08], [8.64, 8.72, 21.08], [9.0, 3.09, 21.08], [7.3, 4.43, 21.35], [10.34, 7.37, 21.35], [7.4, 10.34, 21.35], [10.24, 1.47, 21.35], [5.88, 5.9, 21.53], [8.82, 0.0, 21.53], [5.88, 0.0, 21.73], [8.82, 5.9, 21.73], [7.07, 1.45, 23.39], [10.57, 10.35, 23.39], [10.01, 4.45, 23.39], [7.63, 7.35, 23.39], [7.2, 9.95, 23.39], [10.44, 1.86, 23.39], [10.14, 7.76, 23.39], [7.5, 4.04, 23.39], [5.88, 0.0, 25.05], [8.82, 5.9, 25.05], [5.87, 5.9, 25.22], [8.85, 11.78, 25.17], [10.35, 7.34, 25.4], [7.29, 4.45, 25.43], [10.24, 1.45, 25.41], [7.37, 10.34, 25.41], [11.61, 8.96, 25.69], [6.04, 2.84, 25.69], [8.97, 3.05, 25.76], [8.71, 8.78, 25.76], [7.16, 1.67, 27.57], [10.37, 10.14, 27.37], [10.21, 4.25, 27.53], [7.41, 7.54, 27.48], [7.3, 10.78, 27.45], [10.47, 1.01, 27.48], [10.13, 7.03, 27.47], [7.47, 4.76, 27.52], [5.97, 2.91, 29.36], [11.72, 8.89, 29.26], [8.72, 8.8, 29.15], [8.94, 2.97, 29.1], [7.42, 4.47, 29.48], [10.24, 7.32, 29.39], [7.41, 10.42, 29.33], [10.26, 1.36, 29.38], [5.92, 5.85, 29.89], [8.8, 0.03, 29.84], [5.86, 11.71, 29.79], [8.86, 5.91, 29.91], [1.84, 8.84, 47.0], [0.66, 5.29, 47.04], [0.67, 5.3, 43.37], [8.89, 6.47, 43.37], [1.84, 8.84, 39.71], [0.66, 5.3, 39.71], [0.63, 5.24, 36.04], [1.78, 8.85, 35.94], [1.42, 7.61, 31.83], [0.84, 4.22, 32.58], [4.19, 4.11, 47.0], [3.01, 0.57, 47.04], [3.02, 0.58, 43.37], [11.24, 1.75, 43.37], [4.19, 4.11, 39.71], [3.01, 0.57, 39.71], [3.12, 0.62, 36.1], [4.23, 4.21, 36.01], [4.44, 4.47, 32.06], [3.79, 1.05, 32.6], [8.89, 6.48, 47.0], [7.72, 2.93, 47.04], [7.73, 2.94, 43.37], [4.18, 4.11, 43.37], [8.89, 6.48, 39.71], [7.72, 2.93, 39.71], [7.72, 2.96, 36.07], [8.81, 6.46, 36.08], [7.97, 6.69, 32.49], [7.99, 3.22, 32.45], [11.25, 1.75, 47.0], [10.07, 10.02, 47.04], [10.08, 10.02, 43.37], [6.54, 11.2, 43.37], [11.25, 1.75, 39.71], [10.07, 10.02, 39.71], [10.07, 9.89, 36.12], [11.23, 1.63, 36.13], [0.24, 0.74, 32.74], [10.11, 9.4, 32.5], [6.54, 11.2, 47.0], [5.36, 7.65, 47.04], [5.38, 7.66, 43.37], [1.83, 8.83, 43.37], [6.54, 11.2, 39.71], [5.36, 7.66, 39.71], [5.27, 7.73, 36.11], [6.62, 11.2, 36.11], [7.04, 11.63, 32.56], [4.83, 8.28, 32.52]], "largest_force_eV_per_A": 0.072}, "notes_on_the_results": {"warnings": ["The joined cell has rearranged, moving an atom of Rb in RbI by 1.4 Å, and another search could end elsewhere."]}, "run_times": ["structure search with the learned potential PET-MAD and D3 (290 atoms): 1,564 s on 16 vCPUs (AMD EPYC).", "r²SCAN+rVV10 potentials and edges of a bulk crystal in our DFT code, 2 runs (2 to 40 atoms): 3 to 16 s each on 16 vCPUs (AMD EPYC, Intel Xeon).", "HSE06 band edges of a bulk crystal in our DFT code (40 atoms): 50 s on 60 vCPUs (AMD EPYC).", "HSE06 band edges of a bulk crystal in our DFT code (2 atoms): 5 s on 16 vCPUs (AMD EPYC).", "r²SCAN+rVV10 relaxation of a slab in our DFT code, 7 runs (50 to 290 atoms): 54 to 1,887 s each on 16 vCPUs (Intel Xeon).", "r²SCAN+rVV10 single point of a slab in our DFT code, 7 runs (50 to 290 atoms): 28 to 624 s each on 16 vCPUs (Intel Xeon)."]}